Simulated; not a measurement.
{"property": "local vibrational modes of a defect", "host": "rock-salt MgO", "formula": "MgO", "defect": "B on a site of Mg paired with Sc on a site of Mg", "symbol": "B_Mg–Sc_Mg", "charge": "+1", "space_group_of_the_host": "Fm-3m", "series": ["Local modes of B on a site of Mg paired with another defect, in rock-salt MgO", "Local modes of B_Mg–Sc_Mg in rock-salt MgO, by charge", "Local modes of B_Mg–Sc_Mg(+1) across hosts"], "method": "Every value is calculated by DFT, and not measured, in the plane-wave PAW program VASP 6.6.1, and is in the meta-GGA r²SCAN unless it's under another method's name. The cell has 78 sites, on the lattice of r²SCAN in our DFT code, with one mean-value k-point, a cutoff of 500 eV and the PAW files B_GW, Mg, O_GW_new and Sc_sv_GW. Its charge has a uniform background, and its forces no correction for that. Each run began with a rough one in PBEsol, from neutral atoms, whose mismatch in charge can set off a BRMIX warning there. The form and spin that it starts from were the lowest at this charge in HSE06, in a search of many sites, shapes and spins in our DFT code, on an earlier build, in which this charge is stable for some Fermi levels. That leaves out states whose carrier spreads into the host's bands. Such a search misses a lower form in about 4% of cases. r²SCAN relaxed that start, and moved the light atom (B#1) by ±0.02 Å along three axes. The other force constants began as the perfect supercell's in r²SCAN, with guessed springs for new bonds. Those that a local mode needs were then calculated, by further moves along it, until at least 95% of it lay along calculated moves. That analysis is by our own code. To compare methods, the screened hybrid HSE06 and the GGAs PBEsol and RPBE were each set to relax the defect in that cell, and to move it there along the highest of those modes, up to three (only the highest of a degenerate set), allowing for a small change in their shape. All keep that one lattice. Each method's own would change its values. There is no dispersion term, spin–orbit coupling, temperature or zero-point expansion of the lattice.", "lab_check": "For modes of heavier atoms, r²SCAN passed a check against 45 measured lines in semiconductors, with none in an oxide. It found no mode for one. Its harmonic values of the rest were 2.0% off on average and 9% at worst, and its changes between defects in one host were 8% off, with the right sign in 269 of the 270 that were over 3%. HSE06 was about 2% off, and PBEsol and RPBE 3 to 4% too low. Over both H and heavier atoms, 45 isotope shifts were 4.6% off. Most of the measured lines were read in abstracts, reviews and tables, and no mode in a gap of the host's bands was among them.", "known_error": "In 95 defects in oxides, nitrides and other crystals with wide gaps, a cell of about twice this size changed local modes by 0.5% on average and 2.6% at most, but for one that relaxed otherwise. A 2×2×2 k-mesh changed those of about 120 defects by 0.2% on average and 3% at most. Harder PAW files at 950 eV changed 115 defects' modes by 0.5% on average and 7% at most. Moving every atom changed three defects' by at most 0.2%. A mode near a band's edge can count as local in one cell and not in another, and one can be missed if it's weakly localised, above all in a gap, or if it lies mostly on a displaced neighbour. Under 1,000 cm⁻¹ HSE06's values, which come from its forces, are now and then rough. ", "definitions": "A local mode here lies outside the perfect crystal's phonon bands (over 1% above their top, or in a gap and 2.5% clear of them), and has at least 30% of its kinetic energy on the light atoms and their neighbours. The defect's other atoms may have modes of their own, which are given apart, and only where they were calculated and lie over 2% above the bands. The point group is that of the atoms within about 3 Å of the defect, to 0.05 Å. Modes that it makes degenerate are given as one, at their mean, since the cell's shape and its k-points can split them, and can lower the point group too. Wavenumbers are harmonic unless they're called anharmonic, and are for each element's commonest isotope. Whether a mode shows in infrared absorption or Raman scattering isn't calculated. A light atom's force constants and own wavenumbers are with every other atom held, along its three principal axes, and aren't lines of a spectrum. Its quartiles are those of the wavenumbers among which its kinetic energy along that axis is shared once all atoms move. Inside the host's bands these are rough, since they rest mostly on the perfect crystal's force constants, and are no sharp lines. A small v is a vacancy.", "structure_in_r²SCAN": {"shape": "One B lies 0.68 Å from a 6-fold site of Mg, with 3 O at 1.54 to 1.55 Å and 3 Mg at 2.53 to 2.54 Å. One Sc lies on a 6-fold site of Mg, with 6 O at 2.04 to 2.20 Å. Those two atoms are 3.43 Å apart.", "point_group": "Cs", "atoms_Å": {"B#1": "0.000 0.000 0.000", "O#2": "0.299 -0.299 1.483", "O#3": "-1.483 -0.296 -0.299", "O#4": "0.297 1.494 -0.297", "Mg#5": "-1.775 1.766 -0.383", "Mg#6": "0.381 1.769 1.779", "Mg#7": "-1.771 -0.388 1.776", "Sc#8": "2.411 -0.404 -2.410"}, "largest_force_left_eV/Å": 0.006}, "electrons_in_r²SCAN": {"net_spin_μB": 1, "moments_in_the_atoms'_spheres_μB": {"B#1": 0.43}, "least_gap_within_one_spin_at_the_k_point_eV": 1.69, "energies_of_other_net_spins_above_it_unrelaxed_eV": {"3 μB": 6.29}}, "top_of_the_host's_phonon_bands_in_r²SCAN": "703 cm⁻¹, from the force constants of a perfect cell of 160 sites. Those lack the long-range field of the longest longitudinal optical waves, which may lie higher, or in a gap. Without that field a gap among the optical bands can also close, and a mode in it then isn't listed.", "local_modes": [{"r²SCAN_wavenumber_cm⁻¹": 780, "degeneracy": 1, "lies": "11% above the host's phonon bands", "shares_of_its_kinetic_energy": {"B#1": 0.67, "O#3": 0.11, "O#2": 0.08, "O#4": 0.04}, "moves_for_a_longest_of_1": {"B#1": "0.79 -0.27 -0.56", "O#2": "-0.14 0.03 0.24", "O#3": "-0.32 0.04 0.10", "O#4": "-0.13 0.13 0.08", "Mg#5": "0.01 0.06 -0.02", "Mg#7": "-0.03 -0.02 0.06"}, "changes_of_bonds_with_those_moves": {"B#1–O#3": 0.88, "B#1–O#2": 0.53, "B#1–Mg#5": 0.69, "B#1–Mg#6": 0.48, "B#1–Mg#7": 0.97}, "direction_of_B#1's_move": "18° from a ⟨110⟩ direction", "isotopes_in_r²SCAN": [{"change": "¹⁰B in place of ¹¹B at B#1", "wavenumber_cm⁻¹": 806, "shift_cm⁻¹": 26.3}], "by_method_cm⁻¹": {"r²SCAN": 780, "HSE06": 800, "PBEsol": 709, "RPBE": 728}, "methods'_range_as_%_of_their_mean": 12.0}, {"r²SCAN_wavenumber_cm⁻¹": 775, "degeneracy": 1, "lies": "10% above the host's phonon bands", "shares_of_its_kinetic_energy": {"B#1": 0.57, "O#2": 0.09, "O#3": 0.05, "O#4": 0.04, "Mg#7": 0.02}, "moves_for_a_longest_of_1": {"B#1": "-0.57 -0.08 -0.82", "O#2": "0.11 0.04 0.30", "O#3": "0.20 -0.01 0.16", "O#4": "0.14 0.04 0.18", "Mg#5": "0.00 -0.09 -0.03", "Mg#6": "-0.02 0.10 0.00", "Mg#7": "-0.10 -0.01 -0.09"}, "changes_of_bonds_with_those_moves": {"B#1–O#3": -0.94, "B#1–O#2": 1.19, "B#1–Mg#5": -0.52, "B#1–Mg#6": 0.79, "B#1–Mg#7": 0.17}, "direction_of_B#1's_move": "11° from a ⟨110⟩ direction", "isotopes_in_r²SCAN": [{"change": "¹⁰B in place of ¹¹B at B#1", "wavenumber_cm⁻¹": 797, "shift_cm⁻¹": 22.4}], "by_method_cm⁻¹": {"r²SCAN": 775, "HSE06": 807, "PBEsol": 799, "RPBE": 775}, "methods'_range_as_%_of_their_mean": 4.0}, {"r²SCAN_wavenumber_cm⁻¹": 760, "degeneracy": 1, "lies": "8% above the host's phonon bands", "shares_of_its_kinetic_energy": {"B#1": 0.56, "O#4": 0.1, "O#3": 0.05, "O#2": 0.04, "Mg#6": 0.02, "Mg#5": 0.02}, "moves_for_a_longest_of_1": {"B#1": "-0.12 -0.98 0.17", "O#2": "0.06 0.22 -0.06", "O#3": "0.05 0.23 -0.07", "O#4": "-0.01 0.35 -0.01", "Mg#5": "-0.12 -0.04 0.00", "Mg#6": "0.00 -0.05 0.13", "Mg#7": "0.04 -0.04 -0.04"}, "changes_of_bonds_with_those_moves": {"B#1–O#3": -0.35, "B#1–O#2": -0.42, "B#1–O#4": 1.34, "B#1–Mg#5": 0.68, "B#1–Mg#6": 0.64, "B#1–Mg#7": -0.4}, "direction_of_B#1's_move": "12° from a ⟨100⟩ direction", "isotopes_in_r²SCAN": [{"change": "¹⁰B in place of ¹¹B at B#1", "wavenumber_cm⁻¹": 781, "shift_cm⁻¹": 21.3}, {"change": "¹⁸O in place of ¹⁶O at O#4", "wavenumber_cm⁻¹": 756, "shift_cm⁻¹": -4.1}], "by_method_cm⁻¹": {"r²SCAN": 760, "HSE06": 788, "PBEsol": 786, "RPBE": 763}, "methods'_range_as_%_of_their_mean": 3.6}], "light_atoms_in_r²SCAN": [{"atom": "B#1", "neighbours_Å": {"O#3": 1.542, "O#2": 1.542, "O#4": 1.552, "Mg#5": 2.533, "Mg#6": 2.538, "Mg#7": 2.538}, "principal_axes": [{"axis": "-0.65 0.44 0.62", "force_constant_eV/Å²": 19.3, "own_wavenumber_cm⁻¹": 691, "quartiles_cm⁻¹": [580, 780, 780]}, {"axis": "0.70 0.02 0.71", "force_constant_eV/Å²": 17.5, "own_wavenumber_cm⁻¹": 657, "quartiles_cm⁻¹": [480, 780, 780]}, {"axis": "-0.30 -0.90 0.33", "force_constant_eV/Å²": 16.5, "own_wavenumber_cm⁻¹": 639, "quartiles_cm⁻¹": [470, 760, 760]}]}], "bonds_by_method_Å": {"mean from B#1 to O#3, O#2 and O#4": {"r²SCAN": 1.545, "HSE06": 1.532, "PBEsol": 1.53, "RPBE": 1.546}}, "host_crystal": {"primitive_cell_Å": ["2.1019 -2.1019 0.0000", "-2.1019 0.0000 -2.1019", "2.1019 2.1019 0.0000"], "supercell_matrices": {"78 sites": [[-1, 3, 1], [1, 3, 4], [4, 3, 2]]}}, "run_times": ["r²SCAN relaxation, force constants and local modes, in VASP, in the small cell (78 atoms): 3,395 s on 16 vCPUs (AMD EPYC).", "HSE06 relaxation and displacements, in VASP, in the small cell (78 atoms): 2,252 s on 32 vCPUs (Intel Xeon).", "PBEsol relaxation and displacements, in VASP, in the small cell (78 atoms): 722 s on 16 vCPUs (Intel Xeon).", "RPBE relaxation and displacements, in VASP, in the small cell (78 atoms): 539 s on 16 vCPUs (Intel Xeon).", "r²SCAN single point at another spin, in VASP, in the small cell (78 atoms): 448 s on 16 vCPUs (AMD EPYC)."]}